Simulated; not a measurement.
{"series": "Thermal ALD on ScSi(010) with SiHCl3 and then H2", "what_changes": "the metal's precursor", "about": "These values are gathered from the members' own records, and the series may have further members that aren't given here. A pair of members is compared in the methods that have both. The methods disagree on it if two put it in opposite orders, each by more than any stated margin, and it's otherwise too close to tell if one is within that margin. Signs are counted likewise. A percentage is null where the mean size is within the margin. Agreement between methods doesn't show that they're right.", "quantities": [{"quantity": "the lowest temperature at which the film grows, limited or not, in K", "methods_and_checks": ["Our own mean-field simulations of thermal ALD on one face of the film, every 25 °C from 50 to 650 °C, with rate constants from plane-wave DFT: rev-vdW-DF2's structures and vibrations, and each functional's single points. Doses are 10 Pa of the precursor for 2 s and 100 Pa of each co-reactant for 10 s. optB88-vdW is close kin to rev-vdW-DF2, and RPBE has no dispersion, which can give a molecule a false barrier to landing. The model has only the film's own surface and buries free carbon only where a quantity says so, so it can miss the decomposition that ends a real window. It assumes that by-products never return, so that an uphill cycle can run, that a dose of Si or B limits itself, and that just one layer of a compound film can react in a cycle, and mixes freely. It also assumes that H and a co-reactant's own species don't crowd the precursor's, though in DFT's layers they do. Many windows rest on that, so a note gives rev-vdW-DF2's value with shared crowding where it differs. Each cycle has its own list of steps, whose choice can change a carbon-bearing precursor's growth hundreds of times, and decide whether there is any. A full layer can jam, since a step's products need their whole size in it, which can give a false lack of growth. Growth can be very sensitive to those sizes: making one residue 7% smaller cut one cycle's a hundredfold, and giving fragments that differ only in H their own sizes, in place of one, moved some onsets by over 200 K, in several functionals alike. Growth counts as the film's where it's near its composition, the precursor doesn't go on depositing with its residues, and no one foreign solid stays favoured, with over one atom a nm² of its foreign elements on the face, through all the doses (in unlimited growth, the precursor's) of the last cycle, or of most of the last ones where they swing. One usually is after some dose, so a real film may be impure. Growth doesn't count as self-limited where a longer dose of the precursor, or of a co-reactant with Al or Zn, was found to raise the deposit steeply, to several layers. All four functionals put every checked deposition from a halide, a carbonyl or RuO4 too far uphill, by about half of its enthalpy's mean size, so a lack of growth, or etching, may be false even where they agree. This model missed our pass mark against published processes (70% of each outcome right, and temperatures within 50 K, better than guessing their median and 75% in order). So did an earlier version, whose cases guided its changes. It ran at its own doses, on flat faces, and is fitted to no case, but wasn't built blind to any. Growth counted, self-limited or not, at any temperature that the paper tried, unless one foreign solid stayed favoured. The figures are rev-vdW-DF2's. Its new cases are too few for a pass. Of 6 processes that grew the metal, it grew it in 3, but all of those are just old cases with one more dose. In 6 that grew an oxide or a nitride, it grew no metal, but nothing else either. For 7 precursors, its temperatures of decomposition were a mean 219 K from the published ones (42% of the absolute temperature; +162 K with its sign), or 120 K (23%; +40 K) if their carbon can become graphite, against 85 K for guessing their median. Many of the published ones are only upper bounds, and one is disputed. On the old cases, which are no test of the changes, it grew the metal in 19 of the 24 that did (RPBE in 4, and rev-vdW-DF2 in 2 if every adsorbate crowds every other), and wrongly in 3 of the 11 that didn't. It was off by 78 K (16%; +58 K) in 18 lowest reported temperatures of growth, against 47 K for guessing, and by 267 K (50%; +255 K) in 8 of decomposition, or 126 K (24%; +37 K) with graphite, against 86 K. Temperatures outside 50 to 650 °C count as those ends, and without graphite 9 of the 15 precursors didn't decompose below 650 °C. Most of the processes that grew the metal burn the ligands of Ru, Rh or Ir, and none confirms the model's growth from a chloride, or of a silicide or an aluminide. The model also missed our pass mark on published processes for Co, Cu, Ni, Pt, W and four nitrides, with no silicide or aluminide among them. They were listed beforehand, but the model was then changed after runs on closely related cycles, and a few weren't calculated. In rev-vdW-DF2 it grew the metal in 13 of 15 that did (7 if every adsorbate crowds every other, and 4 in RPBE), though two of those were only a Cu precursor's own decomposition. The count stayed at 13 until more of nitrogen's steps were added, which made it 14, but that came after these results had been seen, so the gain is no test. It grew the metal in just 2 of 12 more that had been set aside as poorer tests. It grew a conducting nitride in 2 of 10 that did, and only from 450 °C. Of 28 that gave an oxide, another nitride or nothing, it wrongly grew the conductor in 11 (4 with that crowding), and nothing in 14. With O₂ or O₃ as the only co-reactant, all 12 processes of Co, Cu, Ni and W really gave oxides, but it gave the metal in 7. It was off by a mean 122 K (23% of the absolute temperature; +89 K with its sign) in 11 lowest reported temperatures of growth, most of all on the nitrides, against 79 K for guessing their median. In 11 temperatures of decomposition, many only bounds and none on Cu or Ni, it was off by 264 K (51%; +264 K), or 135 K (26%; +84 K) with graphite, against 66 K. Those figures count as 650 °C the 2 that didn't grow below that, and the 7 that didn't decompose (1 with graphite)."], "members": [{"member": "Sc(Me-amd)3", "note": "None up to 923 K in rev-vdW-DF2, r²SCAN+rVV10, optB88-vdW and RPBE. The cycles already deposit from 723 K in rev-vdW-DF2 (solid C), 798 K in r²SCAN+rVV10 (solid ScN) and 748 K in optB88-vdW (solid ScN), and only the favouring of that solid keeps this from counting. How much of it would form wasn't calculated. The precursor's carbon has no sink in the model's main runs, so any that stays shuts the face, and limits the growth by assumption. A lack of deposition by the precursor alone, or a window's upper end, is therefore no sign that it's stable. In the other limit, if its carbon can also become graphite with no barrier, which may be too easy, the precursor alone first goes on depositing at 475 °C in rev-vdW-DF2. Only bare C atoms and chains become graphite, so any other fragments can jam the face, and delay that by over 100 K. Near or below the simulated amounts of N*, DFT's layers rebuild the face or react, so their saturation is unsure, and a real face may go on reacting."}, {"member": "Sc(Me-amd)Cp2", "note": "None up to 923 K in rev-vdW-DF2, r²SCAN+rVV10, optB88-vdW and RPBE. The cycles already deposit from 723 K in rev-vdW-DF2 (solid C), 798 K in r²SCAN+rVV10 (solid SiC) and 873 K in optB88-vdW (solid C), and only the favouring of that solid keeps this from counting. How much of it would form wasn't calculated. As the precursor lands, a ligand already lets go of much of its hold on the metal, so its binding includes that, and its first barriers aren't those of the whole molecule. Whether a search finds such a form is partly chance, and can make similar precursors' binding differ by over 2 eV. The precursor's carbon has no sink in the model's main runs, so any that stays shuts the face, and limits the growth by assumption. A lack of deposition by the precursor alone, or a window's upper end, is therefore no sign that it's stable. In the other limit, if its carbon can also become graphite with no barrier, which may be too easy, the precursor alone first goes on depositing at 450 °C in rev-vdW-DF2. Only bare C atoms and chains become graphite, so any other fragments can jam the face, and delay that by over 100 K. Near or below the simulated amounts of N*, DFT's layers rebuild the face or react, so their saturation is unsure, and a real face may go on reacting."}, {"member": "Sc(MeCp)3", "note": "None up to 923 K in rev-vdW-DF2, r²SCAN+rVV10, optB88-vdW and RPBE. The cycles already deposit from 623 K in rev-vdW-DF2 (solid C), 723 K in r²SCAN+rVV10 (solid SiC) and 573 K in optB88-vdW (solid SiC), and only the favouring of that solid keeps this from counting. How much of it would form wasn't calculated. Any metal from the precursor by itself grows at this compound face's rates, though it would soon cover the face, so such growth may be false. As the precursor lands, a ligand already lets go of much of its hold on the metal, so its binding includes that, and its first barriers aren't those of the whole molecule. Whether a search finds such a form is partly chance, and can make similar precursors' binding differ by over 2 eV. The precursor's carbon has no sink in the model's main runs, so any that stays shuts the face, and limits the growth by assumption. A lack of deposition by the precursor alone, or a window's upper end, is therefore no sign that it's stable. In the other limit, if its carbon can also become graphite with no barrier, which may be too easy, the precursor alone first goes on depositing at 325 °C in rev-vdW-DF2. Only bare C atoms and chains become graphite, so any other fragments can jam the face, and delay that by over 100 K. Near or below the simulated amounts of Cl*, DFT's layers rebuild the face or react, so their saturation is unsure, and a real face may go on reacting."}, {"member": "Sc(N(CH3)2)3", "note": "None up to 923 K in rev-vdW-DF2, r²SCAN+rVV10, optB88-vdW and RPBE. The cycles already deposit from 673 K in rev-vdW-DF2 (solid C), 748 K in r²SCAN+rVV10 (solid ScN), 698 K in optB88-vdW (solid ScN) and 648 K in RPBE (solid C), and only the favouring of that solid keeps this from counting. How much of it would form wasn't calculated. Any metal from the precursor by itself grows at this compound face's rates, though it would soon cover the face, so such growth may be false. The precursor's carbon has no sink in the model's main runs, so any that stays shuts the face, and limits the growth by assumption. A lack of deposition by the precursor alone, or a window's upper end, is therefore no sign that it's stable. In the other limit, if its carbon can also become graphite with no barrier, which may be too easy, the precursor alone first goes on depositing at 425 °C in rev-vdW-DF2. Only bare C atoms and chains become graphite, so any other fragments can jam the face, and delay that by over 100 K. Near or below the simulated amounts of N*, DFT's layers rebuild the face or react, so their saturation is unsure, and a real face may go on reacting."}, {"member": "Sc(acac)3", "note": "None up to 923 K in rev-vdW-DF2, r²SCAN+rVV10, optB88-vdW and RPBE. The cycles already deposit from 823 K in rev-vdW-DF2 (solid Sc2O3), 873 K in r²SCAN+rVV10 (solid SiC) and 823 K in optB88-vdW (solid Sc2O3), and only the favouring of that solid keeps this from counting. How much of it would form wasn't calculated. As the precursor lands, a ligand already lets go of much of its hold on the metal, so its binding includes that, and its first barriers aren't those of the whole molecule. Whether a search finds such a form is partly chance, and can make similar precursors' binding differ by over 2 eV. The precursor's carbon has no sink in the model's main runs, so any that stays shuts the face, and limits the growth by assumption. A lack of deposition by the precursor alone, or a window's upper end, is therefore no sign that it's stable. In the other limit, if its carbon can also become graphite with no barrier, which may be too easy, the precursor alone still stops up to 650 °C in rev-vdW-DF2. Other residues, or fragments that don't reach bare C, can still shut the face, so that is no sign of stability either. Near or below the simulated amounts of O*, DFT's layers rebuild the face or react, so their saturation is unsure, and a real face may go on reacting."}, {"member": "ScBr3", "note": "With shared crowding, none. At 400 °C rev-vdW-DF2 favours solid Sc5Cl8 after SiHCl3, by 0.17 eV an atom. The model keeps such atoms on top, for another dose to remove, so a real film may be less pure, or that solid. Its outcome depends on steps whose tops weren't found. In rev-vdW-DF2 ScBr3's dose is over 10,000 times its vapour pressure at 50 to 325 °C, so it would probably just condense there. The model doesn't let it, so any growth there may be false. At 375 to 400 °C in optB88-vdW the cycles don't settle, but swing, and their mean is given. Such swings need the model's uniform layer, and may not be real. Near or below the simulated amounts of Cl*, DFT's layers rebuild the face or react, so their saturation is unsure, and a real face may go on reacting.", "rev-vdW-DF2": 648.0, "r²SCAN+rVV10": 673.0, "optB88-vdW": 723.0, "RPBE": 623.0}, {"member": "ScCl3", "note": "None up to 923 K in r²SCAN+rVV10 and optB88-vdW. With shared crowding, none. In rev-vdW-DF2 ScCl3's dose is over 10,000 times its vapour pressure at 50 to 350 °C, so it would probably just condense there. The model doesn't let it, so any growth there may be false. Near or below the simulated amounts of Cl*, DFT's layers rebuild the face or react, so their saturation is unsure, and a real face may go on reacting.", "rev-vdW-DF2": 873.0, "RPBE": 873.0}, {"member": "ScCp2Cl", "note": "None up to 923 K in r²SCAN+rVV10. With shared crowding, none. At 625 °C rev-vdW-DF2 favours solid C after ScCp2Cl, by 0.93 eV an atom. The model keeps such atoms on top, for another dose to remove, so a real film may be less pure, or that solid. The precursor's carbon has no sink in the model's main runs, so any that stays shuts the face, and limits the growth by assumption. A lack of deposition by the precursor alone, or a window's upper end, is therefore no sign that it's stable. In the other limit, if its carbon can also become graphite with no barrier, which may be too easy, the precursor alone first goes on depositing at 400 °C in rev-vdW-DF2. Only bare C atoms and chains become graphite, so any other fragments can jam the face, and delay that by over 100 K. Near or below the simulated amounts of Cl*, DFT's layers rebuild the face or react, so their saturation is unsure, and a real face may go on reacting.", "rev-vdW-DF2": 898.0, "optB88-vdW": 848.0, "RPBE": 923.0}, {"member": "ScCp3", "note": "None up to 923 K in rev-vdW-DF2, r²SCAN+rVV10 and optB88-vdW. The cycles already deposit from 673 K in rev-vdW-DF2 (solid C), 748 K in r²SCAN+rVV10 (solid SiC), 698 K in optB88-vdW (solid C) and 648 K in RPBE (solid C), and only the favouring of that solid keeps this from counting. How much of it would form wasn't calculated. As the precursor lands, a ligand already lets go of much of its hold on the metal, so its binding includes that, and its first barriers aren't those of the whole molecule. Whether a search finds such a form is partly chance, and can make similar precursors' binding differ by over 2 eV. The precursor's carbon has no sink in the model's main runs, so any that stays shuts the face, and limits the growth by assumption. A lack of deposition by the precursor alone, or a window's upper end, is therefore no sign that it's stable. In the other limit, if its carbon can also become graphite with no barrier, which may be too easy, the precursor alone first goes on depositing at 425 °C in rev-vdW-DF2. Only bare C atoms and chains become graphite, so any other fragments can jam the face, and delay that by over 100 K. ", "RPBE": 698.0}, {"member": "ScI3", "note": "With shared crowding, none. In rev-vdW-DF2 ScI3's dose is over 10,000 times its vapour pressure at 50 to 325 °C, so it would probably just condense there. The model doesn't let it, so any growth there may be false.", "rev-vdW-DF2": 673.0, "r²SCAN+rVV10": 698.0, "optB88-vdW": 673.0, "RPBE": 648.0}], "agreement": {"all methods but RPBE": {"on_each_member's_sign": {"agree": 3, "disagree": 0}, "on_each_pair's_order": {"agree": 2, "disagree": 0, "too_close_to_tell": 1}}, "all methods": {"on_each_member's_sign": {"agree": 4, "disagree": 0}, "on_each_pair's_order": {"agree": 4, "disagree": 0, "too_close_to_tell": 2}}, "optB88-vdW against rev-vdW-DF2": {"on_each_member's_sign": {"agree": 3, "disagree": 0}, "on_each_pair's_order": {"agree": 2, "disagree": 0, "too_close_to_tell": 1}, "mean_difference": 8.33, "mean_absolute_difference_as_percent_of_the_mean_size": 5.6}, "r²SCAN+rVV10 against rev-vdW-DF2": {"on_each_member's_sign": {"agree": 2, "disagree": 0}, "on_each_pair's_order": {"agree": 0, "disagree": 0, "too_close_to_tell": 1}, "mean_absolute_difference_as_percent_of_the_mean_size": 3.8, "mean_absolute_difference_in_changes_between_members_as_percent_of_their_mean_size": null}, "RPBE against rev-vdW-DF2": {"on_each_member's_sign": {"agree": 4, "disagree": 0}, "on_each_pair's_order": {"agree": 4, "disagree": 0, "too_close_to_tell": 2}, "mean_difference": -6.25, "mean_absolute_difference_as_percent_of_the_mean_size": 2.4, "mean_absolute_difference_in_changes_between_members_as_percent_of_their_mean_size": 18.4}}}, {"quantity": "the lowest temperature at which the precursor by itself goes on depositing its metal, or a carbide, nitride, oxide or phosphide of it, in K", "methods_and_checks": ["Our own mean-field simulations of thermal ALD on one face of the film, every 25 °C from 50 to 650 °C, with rate constants from plane-wave DFT: rev-vdW-DF2's structures and vibrations, and each functional's single points. Doses are 10 Pa of the precursor for 2 s and 100 Pa of each co-reactant for 10 s. optB88-vdW is close kin to rev-vdW-DF2, and RPBE has no dispersion, which can give a molecule a false barrier to landing. The model has only the film's own surface and buries free carbon only where a quantity says so, so it can miss the decomposition that ends a real window. It assumes that by-products never return, so that an uphill cycle can run, that a dose of Si or B limits itself, and that just one layer of a compound film can react in a cycle, and mixes freely. It also assumes that H and a co-reactant's own species don't crowd the precursor's, though in DFT's layers they do. Many windows rest on that, so a note gives rev-vdW-DF2's value with shared crowding where it differs. Each cycle has its own list of steps, whose choice can change a carbon-bearing precursor's growth hundreds of times, and decide whether there is any. A full layer can jam, since a step's products need their whole size in it, which can give a false lack of growth. Growth can be very sensitive to those sizes: making one residue 7% smaller cut one cycle's a hundredfold, and giving fragments that differ only in H their own sizes, in place of one, moved some onsets by over 200 K, in several functionals alike. Growth counts as the film's where it's near its composition, the precursor doesn't go on depositing with its residues, and no one foreign solid stays favoured, with over one atom a nm² of its foreign elements on the face, through all the doses (in unlimited growth, the precursor's) of the last cycle, or of most of the last ones where they swing. One usually is after some dose, so a real film may be impure. Growth doesn't count as self-limited where a longer dose of the precursor, or of a co-reactant with Al or Zn, was found to raise the deposit steeply, to several layers. All four functionals put every checked deposition from a halide, a carbonyl or RuO4 too far uphill, by about half of its enthalpy's mean size, so a lack of growth, or etching, may be false even where they agree. This model missed our pass mark against published processes (70% of each outcome right, and temperatures within 50 K, better than guessing their median and 75% in order). So did an earlier version, whose cases guided its changes. It ran at its own doses, on flat faces, and is fitted to no case, but wasn't built blind to any. Growth counted, self-limited or not, at any temperature that the paper tried, unless one foreign solid stayed favoured. The figures are rev-vdW-DF2's. Its new cases are too few for a pass. Of 6 processes that grew the metal, it grew it in 3, but all of those are just old cases with one more dose. In 6 that grew an oxide or a nitride, it grew no metal, but nothing else either. For 7 precursors, its temperatures of decomposition were a mean 219 K from the published ones (42% of the absolute temperature; +162 K with its sign), or 120 K (23%; +40 K) if their carbon can become graphite, against 85 K for guessing their median. Many of the published ones are only upper bounds, and one is disputed. On the old cases, which are no test of the changes, it grew the metal in 19 of the 24 that did (RPBE in 4, and rev-vdW-DF2 in 2 if every adsorbate crowds every other), and wrongly in 3 of the 11 that didn't. It was off by 78 K (16%; +58 K) in 18 lowest reported temperatures of growth, against 47 K for guessing, and by 267 K (50%; +255 K) in 8 of decomposition, or 126 K (24%; +37 K) with graphite, against 86 K. Temperatures outside 50 to 650 °C count as those ends, and without graphite 9 of the 15 precursors didn't decompose below 650 °C. Most of the processes that grew the metal burn the ligands of Ru, Rh or Ir, and none confirms the model's growth from a chloride, or of a silicide or an aluminide. The model also missed our pass mark on published processes for Co, Cu, Ni, Pt, W and four nitrides, with no silicide or aluminide among them. They were listed beforehand, but the model was then changed after runs on closely related cycles, and a few weren't calculated. In rev-vdW-DF2 it grew the metal in 13 of 15 that did (7 if every adsorbate crowds every other, and 4 in RPBE), though two of those were only a Cu precursor's own decomposition. The count stayed at 13 until more of nitrogen's steps were added, which made it 14, but that came after these results had been seen, so the gain is no test. It grew the metal in just 2 of 12 more that had been set aside as poorer tests. It grew a conducting nitride in 2 of 10 that did, and only from 450 °C. Of 28 that gave an oxide, another nitride or nothing, it wrongly grew the conductor in 11 (4 with that crowding), and nothing in 14. With O₂ or O₃ as the only co-reactant, all 12 processes of Co, Cu, Ni and W really gave oxides, but it gave the metal in 7. It was off by a mean 122 K (23% of the absolute temperature; +89 K with its sign) in 11 lowest reported temperatures of growth, most of all on the nitrides, against 79 K for guessing their median. In 11 temperatures of decomposition, many only bounds and none on Cu or Ni, it was off by 264 K (51%; +264 K), or 135 K (26%; +84 K) with graphite, against 66 K. Those figures count as 650 °C the 2 that didn't grow below that, and the 7 that didn't decompose (1 with graphite)."], "members": [{"member": "Sc(Me-amd)3", "note": "No temperature can be given in rev-vdW-DF2, r²SCAN+rVV10, optB88-vdW and RPBE. With shared crowding, 748 K. The precursor's carbon has no sink in the model's main runs, so any that stays shuts the face, and limits the growth by assumption. A lack of deposition by the precursor alone, or a window's upper end, is therefore no sign that it's stable. In the other limit, if its carbon can also become graphite with no barrier, which may be too easy, the precursor alone first goes on depositing at 475 °C in rev-vdW-DF2. Only bare C atoms and chains become graphite, so any other fragments can jam the face, and delay that by over 100 K. Near or below the simulated amounts of N*, DFT's layers rebuild the face or react, so their saturation is unsure, and a real face may go on reacting."}, {"member": "Sc(Me-amd)Cp2", "note": "No temperature can be given in rev-vdW-DF2, r²SCAN+rVV10, optB88-vdW and RPBE. As the precursor lands, a ligand already lets go of much of its hold on the metal, so its binding includes that, and its first barriers aren't those of the whole molecule. Whether a search finds such a form is partly chance, and can make similar precursors' binding differ by over 2 eV. The precursor's carbon has no sink in the model's main runs, so any that stays shuts the face, and limits the growth by assumption. A lack of deposition by the precursor alone, or a window's upper end, is therefore no sign that it's stable. In the other limit, if its carbon can also become graphite with no barrier, which may be too easy, the precursor alone first goes on depositing at 450 °C in rev-vdW-DF2. Only bare C atoms and chains become graphite, so any other fragments can jam the face, and delay that by over 100 K. Near or below the simulated amounts of N*, DFT's layers rebuild the face or react, so their saturation is unsure, and a real face may go on reacting."}, {"member": "Sc(MeCp)3", "note": "No temperature can be given in r²SCAN+rVV10 and RPBE. With shared crowding, 623 K. Any metal from the precursor by itself grows at this compound face's rates, though it would soon cover the face, so such growth may be false. As the precursor lands, a ligand already lets go of much of its hold on the metal, so its binding includes that, and its first barriers aren't those of the whole molecule. Whether a search finds such a form is partly chance, and can make similar precursors' binding differ by over 2 eV. The precursor's carbon has no sink in the model's main runs, so any that stays shuts the face, and limits the growth by assumption. A lack of deposition by the precursor alone, or a window's upper end, is therefore no sign that it's stable. In the other limit, if its carbon can also become graphite with no barrier, which may be too easy, the precursor alone first goes on depositing at 325 °C in rev-vdW-DF2. Only bare C atoms and chains become graphite, so any other fragments can jam the face, and delay that by over 100 K.", "rev-vdW-DF2": 923.0, "optB88-vdW": 748.0}, {"member": "Sc(N(CH3)2)3", "note": "With shared crowding, 673 K. Any metal from the precursor by itself grows at this compound face's rates, though it would soon cover the face, so such growth may be false. The precursor's carbon has no sink in the model's main runs, so any that stays shuts the face, and limits the growth by assumption. A lack of deposition by the precursor alone, or a window's upper end, is therefore no sign that it's stable. In the other limit, if its carbon can also become graphite with no barrier, which may be too easy, the precursor alone first goes on depositing at 425 °C in rev-vdW-DF2. Only bare C atoms and chains become graphite, so any other fragments can jam the face, and delay that by over 100 K. Near or below the simulated amounts of N*, DFT's layers rebuild the face or react, so their saturation is unsure, and a real face may go on reacting.", "rev-vdW-DF2": 698.0, "r²SCAN+rVV10": 773.0, "optB88-vdW": 698.0, "RPBE": 698.0}, {"member": "Sc(acac)3", "note": "No temperature can be given in rev-vdW-DF2, r²SCAN+rVV10, optB88-vdW and RPBE. With shared crowding, 898 K. As the precursor lands, a ligand already lets go of much of its hold on the metal, so its binding includes that, and its first barriers aren't those of the whole molecule. Whether a search finds such a form is partly chance, and can make similar precursors' binding differ by over 2 eV. The precursor's carbon has no sink in the model's main runs, so any that stays shuts the face, and limits the growth by assumption. A lack of deposition by the precursor alone, or a window's upper end, is therefore no sign that it's stable. In the other limit, if its carbon can also become graphite with no barrier, which may be too easy, the precursor alone still stops up to 650 °C in rev-vdW-DF2. Other residues, or fragments that don't reach bare C, can still shut the face, so that is no sign of stability either. Near or below the simulated amounts of O*, DFT's layers rebuild the face or react, so their saturation is unsure, and a real face may go on reacting."}, {"member": "ScBr3", "note": "None up to 923 K in rev-vdW-DF2, r²SCAN+rVV10, optB88-vdW and RPBE. Its outcome depends on steps whose tops weren't found. In rev-vdW-DF2 ScBr3's dose is over 10,000 times its vapour pressure at 50 to 325 °C, so it would probably just condense there. The model doesn't let it, so any growth there may be false."}, {"member": "ScCl3", "note": "None up to 923 K in rev-vdW-DF2, r²SCAN+rVV10, optB88-vdW and RPBE. In rev-vdW-DF2 ScCl3's dose is over 10,000 times its vapour pressure at 50 to 350 °C, so it would probably just condense there. The model doesn't let it, so any growth there may be false. Near or below the simulated amounts of Cl*, DFT's layers rebuild the face or react, so their saturation is unsure, and a real face may go on reacting."}, {"member": "ScCp2Cl", "note": "No temperature can be given in rev-vdW-DF2, r²SCAN+rVV10, optB88-vdW and RPBE. The precursor's carbon has no sink in the model's main runs, so any that stays shuts the face, and limits the growth by assumption. A lack of deposition by the precursor alone, or a window's upper end, is therefore no sign that it's stable. In the other limit, if its carbon can also become graphite with no barrier, which may be too easy, the precursor alone first goes on depositing at 400 °C in rev-vdW-DF2. Only bare C atoms and chains become graphite, so any other fragments can jam the face, and delay that by over 100 K. Near or below the simulated amounts of Cl*, DFT's layers rebuild the face or react, so their saturation is unsure, and a real face may go on reacting."}, {"member": "ScCp3", "note": "No temperature can be given in rev-vdW-DF2, r²SCAN+rVV10, optB88-vdW and RPBE. As the precursor lands, a ligand already lets go of much of its hold on the metal, so its binding includes that, and its first barriers aren't those of the whole molecule. Whether a search finds such a form is partly chance, and can make similar precursors' binding differ by over 2 eV. The precursor's carbon has no sink in the model's main runs, so any that stays shuts the face, and limits the growth by assumption. A lack of deposition by the precursor alone, or a window's upper end, is therefore no sign that it's stable. In the other limit, if its carbon can also become graphite with no barrier, which may be too easy, the precursor alone first goes on depositing at 425 °C in rev-vdW-DF2. Only bare C atoms and chains become graphite, so any other fragments can jam the face, and delay that by over 100 K."}, {"member": "ScI3", "note": "None up to 923 K in rev-vdW-DF2, r²SCAN+rVV10, optB88-vdW and RPBE. In rev-vdW-DF2 ScI3's dose is over 10,000 times its vapour pressure at 50 to 325 °C, so it would probably just condense there. The model doesn't let it, so any growth there may be false."}], "agreement": {"all methods but RPBE": {"on_each_member's_sign": {"agree": 2, "disagree": 0}, "on_each_pair's_order": {"agree": 1, "disagree": 0}}, "all methods": {"on_each_member's_sign": {"agree": 2, "disagree": 0}, "on_each_pair's_order": {"agree": 1, "disagree": 0}}, "optB88-vdW against rev-vdW-DF2": {"on_each_member's_sign": {"agree": 2, "disagree": 0}, "on_each_pair's_order": {"agree": 1, "disagree": 0}, "mean_difference": -87.5, "mean_absolute_difference_as_percent_of_the_mean_size": 10.8, "mean_absolute_difference_in_changes_between_members_as_percent_of_their_mean_size": 77.8}}}, {"quantity": "the lowest temperature at which one dose of the precursor by itself leaves a C atom a nm² in broken ligands, in K", "methods_and_checks": ["Our own mean-field simulations of thermal ALD on one face of the film, every 25 °C from 50 to 650 °C, with rate constants from plane-wave DFT: rev-vdW-DF2's structures and vibrations, and each functional's single points. Doses are 10 Pa of the precursor for 2 s and 100 Pa of each co-reactant for 10 s. optB88-vdW is close kin to rev-vdW-DF2, and RPBE has no dispersion, which can give a molecule a false barrier to landing. The model has only the film's own surface and buries free carbon only where a quantity says so, so it can miss the decomposition that ends a real window. It assumes that by-products never return, so that an uphill cycle can run, that a dose of Si or B limits itself, and that just one layer of a compound film can react in a cycle, and mixes freely. It also assumes that H and a co-reactant's own species don't crowd the precursor's, though in DFT's layers they do. Many windows rest on that, so a note gives rev-vdW-DF2's value with shared crowding where it differs. Each cycle has its own list of steps, whose choice can change a carbon-bearing precursor's growth hundreds of times, and decide whether there is any. A full layer can jam, since a step's products need their whole size in it, which can give a false lack of growth. Growth can be very sensitive to those sizes: making one residue 7% smaller cut one cycle's a hundredfold, and giving fragments that differ only in H their own sizes, in place of one, moved some onsets by over 200 K, in several functionals alike. Growth counts as the film's where it's near its composition, the precursor doesn't go on depositing with its residues, and no one foreign solid stays favoured, with over one atom a nm² of its foreign elements on the face, through all the doses (in unlimited growth, the precursor's) of the last cycle, or of most of the last ones where they swing. One usually is after some dose, so a real film may be impure. Growth doesn't count as self-limited where a longer dose of the precursor, or of a co-reactant with Al or Zn, was found to raise the deposit steeply, to several layers. All four functionals put every checked deposition from a halide, a carbonyl or RuO4 too far uphill, by about half of its enthalpy's mean size, so a lack of growth, or etching, may be false even where they agree. This model missed our pass mark against published processes (70% of each outcome right, and temperatures within 50 K, better than guessing their median and 75% in order). So did an earlier version, whose cases guided its changes. It ran at its own doses, on flat faces, and is fitted to no case, but wasn't built blind to any. Growth counted, self-limited or not, at any temperature that the paper tried, unless one foreign solid stayed favoured. The figures are rev-vdW-DF2's. Its new cases are too few for a pass. Of 6 processes that grew the metal, it grew it in 3, but all of those are just old cases with one more dose. In 6 that grew an oxide or a nitride, it grew no metal, but nothing else either. For 7 precursors, its temperatures of decomposition were a mean 219 K from the published ones (42% of the absolute temperature; +162 K with its sign), or 120 K (23%; +40 K) if their carbon can become graphite, against 85 K for guessing their median. Many of the published ones are only upper bounds, and one is disputed. On the old cases, which are no test of the changes, it grew the metal in 19 of the 24 that did (RPBE in 4, and rev-vdW-DF2 in 2 if every adsorbate crowds every other), and wrongly in 3 of the 11 that didn't. It was off by 78 K (16%; +58 K) in 18 lowest reported temperatures of growth, against 47 K for guessing, and by 267 K (50%; +255 K) in 8 of decomposition, or 126 K (24%; +37 K) with graphite, against 86 K. Temperatures outside 50 to 650 °C count as those ends, and without graphite 9 of the 15 precursors didn't decompose below 650 °C. Most of the processes that grew the metal burn the ligands of Ru, Rh or Ir, and none confirms the model's growth from a chloride, or of a silicide or an aluminide. The model also missed our pass mark on published processes for Co, Cu, Ni, Pt, W and four nitrides, with no silicide or aluminide among them. They were listed beforehand, but the model was then changed after runs on closely related cycles, and a few weren't calculated. In rev-vdW-DF2 it grew the metal in 13 of 15 that did (7 if every adsorbate crowds every other, and 4 in RPBE), though two of those were only a Cu precursor's own decomposition. The count stayed at 13 until more of nitrogen's steps were added, which made it 14, but that came after these results had been seen, so the gain is no test. It grew the metal in just 2 of 12 more that had been set aside as poorer tests. It grew a conducting nitride in 2 of 10 that did, and only from 450 °C. Of 28 that gave an oxide, another nitride or nothing, it wrongly grew the conductor in 11 (4 with that crowding), and nothing in 14. With O₂ or O₃ as the only co-reactant, all 12 processes of Co, Cu, Ni and W really gave oxides, but it gave the metal in 7. It was off by a mean 122 K (23% of the absolute temperature; +89 K with its sign) in 11 lowest reported temperatures of growth, most of all on the nitrides, against 79 K for guessing their median. In 11 temperatures of decomposition, many only bounds and none on Cu or Ni, it was off by 264 K (51%; +264 K), or 135 K (26%; +84 K) with graphite, against 66 K. Those figures count as 650 °C the 2 that didn't grow below that, and the 7 that didn't decompose (1 with graphite)."], "members": [{"member": "Sc(Me-amd)3", "note": "None up to 923 K in RPBE. Perhaps lower in rev-vdW-DF2, r²SCAN+rVV10 and optB88-vdW. With shared crowding, 473 K. The precursor's carbon has no sink in the model's main runs, so any that stays shuts the face, and limits the growth by assumption. A lack of deposition by the precursor alone, or a window's upper end, is therefore no sign that it's stable. In the other limit, if its carbon can also become graphite with no barrier, which may be too easy, the precursor alone first goes on depositing at 475 °C in rev-vdW-DF2. Only bare C atoms and chains become graphite, so any other fragments can jam the face, and delay that by over 100 K. Near or below the simulated amounts of N*, DFT's layers rebuild the face or react, so their saturation is unsure, and a real face may go on reacting.", "rev-vdW-DF2": 323.0, "r²SCAN+rVV10": 323.0, "optB88-vdW": 323.0}, {"member": "Sc(Me-amd)Cp2", "note": "None up to 923 K in RPBE. With shared crowding, 548 K. As the precursor lands, a ligand already lets go of much of its hold on the metal, so its binding includes that, and its first barriers aren't those of the whole molecule. Whether a search finds such a form is partly chance, and can make similar precursors' binding differ by over 2 eV. The precursor's carbon has no sink in the model's main runs, so any that stays shuts the face, and limits the growth by assumption. A lack of deposition by the precursor alone, or a window's upper end, is therefore no sign that it's stable. In the other limit, if its carbon can also become graphite with no barrier, which may be too easy, the precursor alone first goes on depositing at 450 °C in rev-vdW-DF2. Only bare C atoms and chains become graphite, so any other fragments can jam the face, and delay that by over 100 K. Near or below the simulated amounts of N*, DFT's layers rebuild the face or react, so their saturation is unsure, and a real face may go on reacting.", "rev-vdW-DF2": 523.0, "r²SCAN+rVV10": 548.0, "optB88-vdW": 523.0}, {"member": "Sc(MeCp)3", "note": "None up to 923 K in RPBE. Perhaps lower in rev-vdW-DF2, r²SCAN+rVV10 and optB88-vdW. With shared crowding, 373 K. Any metal from the precursor by itself grows at this compound face's rates, though it would soon cover the face, so such growth may be false. As the precursor lands, a ligand already lets go of much of its hold on the metal, so its binding includes that, and its first barriers aren't those of the whole molecule. Whether a search finds such a form is partly chance, and can make similar precursors' binding differ by over 2 eV. The precursor's carbon has no sink in the model's main runs, so any that stays shuts the face, and limits the growth by assumption. A lack of deposition by the precursor alone, or a window's upper end, is therefore no sign that it's stable. In the other limit, if its carbon can also become graphite with no barrier, which may be too easy, the precursor alone first goes on depositing at 325 °C in rev-vdW-DF2. Only bare C atoms and chains become graphite, so any other fragments can jam the face, and delay that by over 100 K.", "rev-vdW-DF2": 323.0, "r²SCAN+rVV10": 323.0, "optB88-vdW": 323.0}, {"member": "Sc(N(CH3)2)3", "note": "Perhaps lower in rev-vdW-DF2, r²SCAN+rVV10, optB88-vdW and RPBE. Any metal from the precursor by itself grows at this compound face's rates, though it would soon cover the face, so such growth may be false. The precursor's carbon has no sink in the model's main runs, so any that stays shuts the face, and limits the growth by assumption. A lack of deposition by the precursor alone, or a window's upper end, is therefore no sign that it's stable. In the other limit, if its carbon can also become graphite with no barrier, which may be too easy, the precursor alone first goes on depositing at 425 °C in rev-vdW-DF2. Only bare C atoms and chains become graphite, so any other fragments can jam the face, and delay that by over 100 K. Near or below the simulated amounts of N*, DFT's layers rebuild the face or react, so their saturation is unsure, and a real face may go on reacting.", "rev-vdW-DF2": 323.0, "r²SCAN+rVV10": 323.0, "optB88-vdW": 323.0, "RPBE": 323.0}, {"member": "Sc(acac)3", "note": "Perhaps lower in rev-vdW-DF2, r²SCAN+rVV10, optB88-vdW and RPBE. As the precursor lands, a ligand already lets go of much of its hold on the metal, so its binding includes that, and its first barriers aren't those of the whole molecule. Whether a search finds such a form is partly chance, and can make similar precursors' binding differ by over 2 eV. The precursor's carbon has no sink in the model's main runs, so any that stays shuts the face, and limits the growth by assumption. A lack of deposition by the precursor alone, or a window's upper end, is therefore no sign that it's stable. In the other limit, if its carbon can also become graphite with no barrier, which may be too easy, the precursor alone still stops up to 650 °C in rev-vdW-DF2. Other residues, or fragments that don't reach bare C, can still shut the face, so that is no sign of stability either. Near or below the simulated amounts of O*, DFT's layers rebuild the face or react, so their saturation is unsure, and a real face may go on reacting.", "rev-vdW-DF2": 323.0, "r²SCAN+rVV10": 323.0, "optB88-vdW": 323.0, "RPBE": 323.0}, {"member": "ScCp2Cl", "note": "Perhaps lower in rev-vdW-DF2, r²SCAN+rVV10, optB88-vdW and RPBE. The precursor's carbon has no sink in the model's main runs, so any that stays shuts the face, and limits the growth by assumption. A lack of deposition by the precursor alone, or a window's upper end, is therefore no sign that it's stable. In the other limit, if its carbon can also become graphite with no barrier, which may be too easy, the precursor alone first goes on depositing at 400 °C in rev-vdW-DF2. Only bare C atoms and chains become graphite, so any other fragments can jam the face, and delay that by over 100 K. Near or below the simulated amounts of Cl*, DFT's layers rebuild the face or react, so their saturation is unsure, and a real face may go on reacting.", "rev-vdW-DF2": 323.0, "r²SCAN+rVV10": 323.0, "optB88-vdW": 323.0, "RPBE": 323.0}, {"member": "ScCp3", "note": "Perhaps lower in rev-vdW-DF2, r²SCAN+rVV10, optB88-vdW and RPBE. As the precursor lands, a ligand already lets go of much of its hold on the metal, so its binding includes that, and its first barriers aren't those of the whole molecule. Whether a search finds such a form is partly chance, and can make similar precursors' binding differ by over 2 eV. The precursor's carbon has no sink in the model's main runs, so any that stays shuts the face, and limits the growth by assumption. A lack of deposition by the precursor alone, or a window's upper end, is therefore no sign that it's stable. In the other limit, if its carbon can also become graphite with no barrier, which may be too easy, the precursor alone first goes on depositing at 425 °C in rev-vdW-DF2. Only bare C atoms and chains become graphite, so any other fragments can jam the face, and delay that by over 100 K.", "rev-vdW-DF2": 323.0, "r²SCAN+rVV10": 323.0, "optB88-vdW": 323.0, "RPBE": 323.0}], "agreement": {"all methods but RPBE": {"on_each_member's_sign": {"agree": 7, "disagree": 0}, "on_each_pair's_order": {"agree": 6, "disagree": 0, "too_close_to_tell": 15}}, "all methods": {"on_each_member's_sign": {"agree": 7, "disagree": 0}, "on_each_pair's_order": {"agree": 6, "disagree": 0, "too_close_to_tell": 15}}, "r²SCAN+rVV10 against rev-vdW-DF2": {"on_each_member's_sign": {"agree": 7, "disagree": 0}, "on_each_pair's_order": {"agree": 6, "disagree": 0, "too_close_to_tell": 15}, "mean_difference": 3.57, "mean_absolute_difference_as_percent_of_the_mean_size": 1.0, "mean_absolute_difference_in_changes_between_members_as_percent_of_their_mean_size": 12.5}, "optB88-vdW against rev-vdW-DF2": {"on_each_member's_sign": {"agree": 7, "disagree": 0}, "on_each_pair's_order": {"agree": 6, "disagree": 0, "too_close_to_tell": 15}, "mean_difference": 0.0, "mean_absolute_difference_as_percent_of_the_mean_size": 0.0, "mean_absolute_difference_in_changes_between_members_as_percent_of_their_mean_size": 0.0}, "RPBE against rev-vdW-DF2": {"on_each_member's_sign": {"agree": 4, "disagree": 0}, "on_each_pair's_order": {"agree": 0, "disagree": 0, "too_close_to_tell": 6}, "mean_difference": 0.0, "mean_absolute_difference_as_percent_of_the_mean_size": 0.0, "mean_absolute_difference_in_changes_between_members_as_percent_of_their_mean_size": null}}}, {"quantity": "the lowest temperature at which the precursor by itself goes on depositing if its carbon can also become graphite with no barrier, in K", "methods_and_checks": ["Our own mean-field simulations of thermal ALD on one face of the film, every 25 °C from 50 to 650 °C, with rate constants from plane-wave DFT: rev-vdW-DF2's structures and vibrations, and each functional's single points. Doses are 10 Pa of the precursor for 2 s and 100 Pa of each co-reactant for 10 s. optB88-vdW is close kin to rev-vdW-DF2, and RPBE has no dispersion, which can give a molecule a false barrier to landing. The model has only the film's own surface and buries free carbon only where a quantity says so, so it can miss the decomposition that ends a real window. It assumes that by-products never return, so that an uphill cycle can run, that a dose of Si or B limits itself, and that just one layer of a compound film can react in a cycle, and mixes freely. It also assumes that H and a co-reactant's own species don't crowd the precursor's, though in DFT's layers they do. Many windows rest on that, so a note gives rev-vdW-DF2's value with shared crowding where it differs. Each cycle has its own list of steps, whose choice can change a carbon-bearing precursor's growth hundreds of times, and decide whether there is any. A full layer can jam, since a step's products need their whole size in it, which can give a false lack of growth. Growth can be very sensitive to those sizes: making one residue 7% smaller cut one cycle's a hundredfold, and giving fragments that differ only in H their own sizes, in place of one, moved some onsets by over 200 K, in several functionals alike. Growth counts as the film's where it's near its composition, the precursor doesn't go on depositing with its residues, and no one foreign solid stays favoured, with over one atom a nm² of its foreign elements on the face, through all the doses (in unlimited growth, the precursor's) of the last cycle, or of most of the last ones where they swing. One usually is after some dose, so a real film may be impure. Growth doesn't count as self-limited where a longer dose of the precursor, or of a co-reactant with Al or Zn, was found to raise the deposit steeply, to several layers. All four functionals put every checked deposition from a halide, a carbonyl or RuO4 too far uphill, by about half of its enthalpy's mean size, so a lack of growth, or etching, may be false even where they agree. This model missed our pass mark against published processes (70% of each outcome right, and temperatures within 50 K, better than guessing their median and 75% in order). So did an earlier version, whose cases guided its changes. It ran at its own doses, on flat faces, and is fitted to no case, but wasn't built blind to any. Growth counted, self-limited or not, at any temperature that the paper tried, unless one foreign solid stayed favoured. The figures are rev-vdW-DF2's. Its new cases are too few for a pass. Of 6 processes that grew the metal, it grew it in 3, but all of those are just old cases with one more dose. In 6 that grew an oxide or a nitride, it grew no metal, but nothing else either. For 7 precursors, its temperatures of decomposition were a mean 219 K from the published ones (42% of the absolute temperature; +162 K with its sign), or 120 K (23%; +40 K) if their carbon can become graphite, against 85 K for guessing their median. Many of the published ones are only upper bounds, and one is disputed. On the old cases, which are no test of the changes, it grew the metal in 19 of the 24 that did (RPBE in 4, and rev-vdW-DF2 in 2 if every adsorbate crowds every other), and wrongly in 3 of the 11 that didn't. It was off by 78 K (16%; +58 K) in 18 lowest reported temperatures of growth, against 47 K for guessing, and by 267 K (50%; +255 K) in 8 of decomposition, or 126 K (24%; +37 K) with graphite, against 86 K. Temperatures outside 50 to 650 °C count as those ends, and without graphite 9 of the 15 precursors didn't decompose below 650 °C. Most of the processes that grew the metal burn the ligands of Ru, Rh or Ir, and none confirms the model's growth from a chloride, or of a silicide or an aluminide. The model also missed our pass mark on published processes for Co, Cu, Ni, Pt, W and four nitrides, with no silicide or aluminide among them. They were listed beforehand, but the model was then changed after runs on closely related cycles, and a few weren't calculated. In rev-vdW-DF2 it grew the metal in 13 of 15 that did (7 if every adsorbate crowds every other, and 4 in RPBE), though two of those were only a Cu precursor's own decomposition. The count stayed at 13 until more of nitrogen's steps were added, which made it 14, but that came after these results had been seen, so the gain is no test. It grew the metal in just 2 of 12 more that had been set aside as poorer tests. It grew a conducting nitride in 2 of 10 that did, and only from 450 °C. Of 28 that gave an oxide, another nitride or nothing, it wrongly grew the conductor in 11 (4 with that crowding), and nothing in 14. With O₂ or O₃ as the only co-reactant, all 12 processes of Co, Cu, Ni and W really gave oxides, but it gave the metal in 7. It was off by a mean 122 K (23% of the absolute temperature; +89 K with its sign) in 11 lowest reported temperatures of growth, most of all on the nitrides, against 79 K for guessing their median. In 11 temperatures of decomposition, many only bounds and none on Cu or Ni, it was off by 264 K (51%; +264 K), or 135 K (26%; +84 K) with graphite, against 66 K. Those figures count as 650 °C the 2 that didn't grow below that, and the 7 that didn't decompose (1 with graphite)."], "members": [{"member": "Sc(Me-amd)3", "note": "No temperature can be given in RPBE. With shared crowding, 773 K. The precursor's carbon has no sink in the model's main runs, so any that stays shuts the face, and limits the growth by assumption. A lack of deposition by the precursor alone, or a window's upper end, is therefore no sign that it's stable. In the other limit, if its carbon can also become graphite with no barrier, which may be too easy, the precursor alone first goes on depositing at 475 °C in rev-vdW-DF2. Only bare C atoms and chains become graphite, so any other fragments can jam the face, and delay that by over 100 K. Near or below the simulated amounts of N*, DFT's layers rebuild the face or react, so their saturation is unsure, and a real face may go on reacting.", "rev-vdW-DF2": 748.0, "r²SCAN+rVV10": 823.0, "optB88-vdW": 773.0}, {"member": "Sc(Me-amd)Cp2", "note": "No temperature can be given in RPBE. As the precursor lands, a ligand already lets go of much of its hold on the metal, so its binding includes that, and its first barriers aren't those of the whole molecule. Whether a search finds such a form is partly chance, and can make similar precursors' binding differ by over 2 eV. The precursor's carbon has no sink in the model's main runs, so any that stays shuts the face, and limits the growth by assumption. A lack of deposition by the precursor alone, or a window's upper end, is therefore no sign that it's stable. In the other limit, if its carbon can also become graphite with no barrier, which may be too easy, the precursor alone first goes on depositing at 450 °C in rev-vdW-DF2. Only bare C atoms and chains become graphite, so any other fragments can jam the face, and delay that by over 100 K. Near or below the simulated amounts of N*, DFT's layers rebuild the face or react, so their saturation is unsure, and a real face may go on reacting.", "rev-vdW-DF2": 723.0, "r²SCAN+rVV10": 798.0, "optB88-vdW": 773.0}, {"member": "Sc(MeCp)3", "note": "No temperature can be given in RPBE. With shared crowding, 623 K. Any metal from the precursor by itself grows at this compound face's rates, though it would soon cover the face, so such growth may be false. As the precursor lands, a ligand already lets go of much of its hold on the metal, so its binding includes that, and its first barriers aren't those of the whole molecule. Whether a search finds such a form is partly chance, and can make similar precursors' binding differ by over 2 eV. The precursor's carbon has no sink in the model's main runs, so any that stays shuts the face, and limits the growth by assumption. A lack of deposition by the precursor alone, or a window's upper end, is therefore no sign that it's stable. In the other limit, if its carbon can also become graphite with no barrier, which may be too easy, the precursor alone first goes on depositing at 325 °C in rev-vdW-DF2. Only bare C atoms and chains become graphite, so any other fragments can jam the face, and delay that by over 100 K.", "rev-vdW-DF2": 598.0, "r²SCAN+rVV10": 623.0, "optB88-vdW": 573.0}, {"member": "Sc(N(CH3)2)3", "note": "With shared crowding, 673 K. Any metal from the precursor by itself grows at this compound face's rates, though it would soon cover the face, so such growth may be false. The precursor's carbon has no sink in the model's main runs, so any that stays shuts the face, and limits the growth by assumption. A lack of deposition by the precursor alone, or a window's upper end, is therefore no sign that it's stable. In the other limit, if its carbon can also become graphite with no barrier, which may be too easy, the precursor alone first goes on depositing at 425 °C in rev-vdW-DF2. Only bare C atoms and chains become graphite, so any other fragments can jam the face, and delay that by over 100 K. Near or below the simulated amounts of N*, DFT's layers rebuild the face or react, so their saturation is unsure, and a real face may go on reacting.", "rev-vdW-DF2": 698.0, "r²SCAN+rVV10": 748.0, "optB88-vdW": 673.0, "RPBE": 698.0}, {"member": "Sc(acac)3", "note": "No temperature can be given in rev-vdW-DF2, r²SCAN+rVV10 and optB88-vdW. As the precursor lands, a ligand already lets go of much of its hold on the metal, so its binding includes that, and its first barriers aren't those of the whole molecule. Whether a search finds such a form is partly chance, and can make similar precursors' binding differ by over 2 eV. The precursor's carbon has no sink in the model's main runs, so any that stays shuts the face, and limits the growth by assumption. A lack of deposition by the precursor alone, or a window's upper end, is therefore no sign that it's stable. In the other limit, if its carbon can also become graphite with no barrier, which may be too easy, the precursor alone still stops up to 650 °C in rev-vdW-DF2. Other residues, or fragments that don't reach bare C, can still shut the face, so that is no sign of stability either. Near or below the simulated amounts of O*, DFT's layers rebuild the face or react, so their saturation is unsure, and a real face may go on reacting.", "RPBE": 898.0}, {"member": "ScCp2Cl", "note": "With shared crowding, 748 K. The precursor's carbon has no sink in the model's main runs, so any that stays shuts the face, and limits the growth by assumption. A lack of deposition by the precursor alone, or a window's upper end, is therefore no sign that it's stable. In the other limit, if its carbon can also become graphite with no barrier, which may be too easy, the precursor alone first goes on depositing at 400 °C in rev-vdW-DF2. Only bare C atoms and chains become graphite, so any other fragments can jam the face, and delay that by over 100 K. Near or below the simulated amounts of Cl*, DFT's layers rebuild the face or react, so their saturation is unsure, and a real face may go on reacting.", "rev-vdW-DF2": 673.0, "r²SCAN+rVV10": 748.0, "optB88-vdW": 698.0, "RPBE": 773.0}, {"member": "ScCp3", "note": "As the precursor lands, a ligand already lets go of much of its hold on the metal, so its binding includes that, and its first barriers aren't those of the whole molecule. Whether a search finds such a form is partly chance, and can make similar precursors' binding differ by over 2 eV. The precursor's carbon has no sink in the model's main runs, so any that stays shuts the face, and limits the growth by assumption. A lack of deposition by the precursor alone, or a window's upper end, is therefore no sign that it's stable. In the other limit, if its carbon can also become graphite with no barrier, which may be too easy, the precursor alone first goes on depositing at 425 °C in rev-vdW-DF2. Only bare C atoms and chains become graphite, so any other fragments can jam the face, and delay that by over 100 K.", "rev-vdW-DF2": 698.0, "r²SCAN+rVV10": 748.0, "optB88-vdW": 673.0, "RPBE": 698.0}], "agreement": {"all methods but RPBE": {"on_each_member's_sign": {"agree": 6, "disagree": 0}, "on_each_pair's_order": {"agree": 9, "disagree": 0, "too_close_to_tell": 6}}, "all methods": {"on_each_member's_sign": {"agree": 6, "disagree": 0}, "on_each_pair's_order": {"agree": 9, "disagree": 0, "too_close_to_tell": 6}}, "r²SCAN+rVV10 against rev-vdW-DF2": {"on_each_member's_sign": {"agree": 6, "disagree": 0}, "on_each_pair's_order": {"agree": 9, "disagree": 0, "too_close_to_tell": 6}, "mean_difference": 58.3, "mean_absolute_difference_as_percent_of_the_mean_size": 8.5, "mean_absolute_difference_in_changes_between_members_as_percent_of_their_mean_size": 38.9}, "optB88-vdW against rev-vdW-DF2": {"on_each_member's_sign": {"agree": 6, "disagree": 0}, "on_each_pair's_order": {"agree": 9, "disagree": 0, "too_close_to_tell": 6}, "mean_difference": 4.17, "mean_absolute_difference_as_percent_of_the_mean_size": 4.2, "mean_absolute_difference_in_changes_between_members_as_percent_of_their_mean_size": 63.9}, "RPBE against rev-vdW-DF2": {"on_each_member's_sign": {"agree": 3, "disagree": 0}, "on_each_pair's_order": {"agree": 0, "disagree": 0, "too_close_to_tell": 3}, "mean_difference": 33.3, "mean_absolute_difference_as_percent_of_the_mean_size": 4.8, "mean_absolute_difference_in_changes_between_members_as_percent_of_their_mean_size": null}}}, {"quantity": "the width of the film's window of self-limited growth up to 400 °C, in K (25 for each temperature in it)", "methods_and_checks": ["Our own mean-field simulations of thermal ALD on one face of the film, every 25 °C from 50 to 650 °C, with rate constants from plane-wave DFT: rev-vdW-DF2's structures and vibrations, and each functional's single points. Doses are 10 Pa of the precursor for 2 s and 100 Pa of each co-reactant for 10 s. optB88-vdW is close kin to rev-vdW-DF2, and RPBE has no dispersion, which can give a molecule a false barrier to landing. The model has only the film's own surface and buries free carbon only where a quantity says so, so it can miss the decomposition that ends a real window. It assumes that by-products never return, so that an uphill cycle can run, that a dose of Si or B limits itself, and that just one layer of a compound film can react in a cycle, and mixes freely. It also assumes that H and a co-reactant's own species don't crowd the precursor's, though in DFT's layers they do. Many windows rest on that, so a note gives rev-vdW-DF2's value with shared crowding where it differs. Each cycle has its own list of steps, whose choice can change a carbon-bearing precursor's growth hundreds of times, and decide whether there is any. A full layer can jam, since a step's products need their whole size in it, which can give a false lack of growth. Growth can be very sensitive to those sizes: making one residue 7% smaller cut one cycle's a hundredfold, and giving fragments that differ only in H their own sizes, in place of one, moved some onsets by over 200 K, in several functionals alike. Growth counts as the film's where it's near its composition, the precursor doesn't go on depositing with its residues, and no one foreign solid stays favoured, with over one atom a nm² of its foreign elements on the face, through all the doses (in unlimited growth, the precursor's) of the last cycle, or of most of the last ones where they swing. One usually is after some dose, so a real film may be impure. Growth doesn't count as self-limited where a longer dose of the precursor, or of a co-reactant with Al or Zn, was found to raise the deposit steeply, to several layers. All four functionals put every checked deposition from a halide, a carbonyl or RuO4 too far uphill, by about half of its enthalpy's mean size, so a lack of growth, or etching, may be false even where they agree. This model missed our pass mark against published processes (70% of each outcome right, and temperatures within 50 K, better than guessing their median and 75% in order). So did an earlier version, whose cases guided its changes. It ran at its own doses, on flat faces, and is fitted to no case, but wasn't built blind to any. Growth counted, self-limited or not, at any temperature that the paper tried, unless one foreign solid stayed favoured. The figures are rev-vdW-DF2's. Its new cases are too few for a pass. Of 6 processes that grew the metal, it grew it in 3, but all of those are just old cases with one more dose. In 6 that grew an oxide or a nitride, it grew no metal, but nothing else either. For 7 precursors, its temperatures of decomposition were a mean 219 K from the published ones (42% of the absolute temperature; +162 K with its sign), or 120 K (23%; +40 K) if their carbon can become graphite, against 85 K for guessing their median. Many of the published ones are only upper bounds, and one is disputed. On the old cases, which are no test of the changes, it grew the metal in 19 of the 24 that did (RPBE in 4, and rev-vdW-DF2 in 2 if every adsorbate crowds every other), and wrongly in 3 of the 11 that didn't. It was off by 78 K (16%; +58 K) in 18 lowest reported temperatures of growth, against 47 K for guessing, and by 267 K (50%; +255 K) in 8 of decomposition, or 126 K (24%; +37 K) with graphite, against 86 K. Temperatures outside 50 to 650 °C count as those ends, and without graphite 9 of the 15 precursors didn't decompose below 650 °C. Most of the processes that grew the metal burn the ligands of Ru, Rh or Ir, and none confirms the model's growth from a chloride, or of a silicide or an aluminide. The model also missed our pass mark on published processes for Co, Cu, Ni, Pt, W and four nitrides, with no silicide or aluminide among them. They were listed beforehand, but the model was then changed after runs on closely related cycles, and a few weren't calculated. In rev-vdW-DF2 it grew the metal in 13 of 15 that did (7 if every adsorbate crowds every other, and 4 in RPBE), though two of those were only a Cu precursor's own decomposition. The count stayed at 13 until more of nitrogen's steps were added, which made it 14, but that came after these results had been seen, so the gain is no test. It grew the metal in just 2 of 12 more that had been set aside as poorer tests. It grew a conducting nitride in 2 of 10 that did, and only from 450 °C. Of 28 that gave an oxide, another nitride or nothing, it wrongly grew the conductor in 11 (4 with that crowding), and nothing in 14. With O₂ or O₃ as the only co-reactant, all 12 processes of Co, Cu, Ni and W really gave oxides, but it gave the metal in 7. It was off by a mean 122 K (23% of the absolute temperature; +89 K with its sign) in 11 lowest reported temperatures of growth, most of all on the nitrides, against 79 K for guessing their median. In 11 temperatures of decomposition, many only bounds and none on Cu or Ni, it was off by 264 K (51%; +264 K), or 135 K (26%; +84 K) with graphite, against 66 K. Those figures count as 650 °C the 2 that didn't grow below that, and the 7 that didn't decompose (1 with graphite)."], "members": [{"member": "Sc(Me-amd)3", "note": "The precursor's carbon has no sink in the model's main runs, so any that stays shuts the face, and limits the growth by assumption. A lack of deposition by the precursor alone, or a window's upper end, is therefore no sign that it's stable. In the other limit, if its carbon can also become graphite with no barrier, which may be too easy, the precursor alone first goes on depositing at 475 °C in rev-vdW-DF2. Only bare C atoms and chains become graphite, so any other fragments can jam the face, and delay that by over 100 K. Near or below the simulated amounts of N*, DFT's layers rebuild the face or react, so their saturation is unsure, and a real face may go on reacting.", "rev-vdW-DF2": 0.0, "r²SCAN+rVV10": 0.0, "optB88-vdW": 0.0, "RPBE": 0.0}, {"member": "Sc(Me-amd)Cp2", "note": "As the precursor lands, a ligand already lets go of much of its hold on the metal, so its binding includes that, and its first barriers aren't those of the whole molecule. Whether a search finds such a form is partly chance, and can make similar precursors' binding differ by over 2 eV. The precursor's carbon has no sink in the model's main runs, so any that stays shuts the face, and limits the growth by assumption. A lack of deposition by the precursor alone, or a window's upper end, is therefore no sign that it's stable. In the other limit, if its carbon can also become graphite with no barrier, which may be too easy, the precursor alone first goes on depositing at 450 °C in rev-vdW-DF2. Only bare C atoms and chains become graphite, so any other fragments can jam the face, and delay that by over 100 K. Near or below the simulated amounts of N*, DFT's layers rebuild the face or react, so their saturation is unsure, and a real face may go on reacting.", "rev-vdW-DF2": 0.0, "r²SCAN+rVV10": 0.0, "optB88-vdW": 0.0, "RPBE": 0.0}, {"member": "Sc(MeCp)3", "note": "Any metal from the precursor by itself grows at this compound face's rates, though it would soon cover the face, so such growth may be false. As the precursor lands, a ligand already lets go of much of its hold on the metal, so its binding includes that, and its first barriers aren't those of the whole molecule. Whether a search finds such a form is partly chance, and can make similar precursors' binding differ by over 2 eV. The precursor's carbon has no sink in the model's main runs, so any that stays shuts the face, and limits the growth by assumption. A lack of deposition by the precursor alone, or a window's upper end, is therefore no sign that it's stable. In the other limit, if its carbon can also become graphite with no barrier, which may be too easy, the precursor alone first goes on depositing at 325 °C in rev-vdW-DF2. Only bare C atoms and chains become graphite, so any other fragments can jam the face, and delay that by over 100 K. Near or below the simulated amounts of Cl*, DFT's layers rebuild the face or react, so their saturation is unsure, and a real face may go on reacting.", "rev-vdW-DF2": 0.0, "r²SCAN+rVV10": 0.0, "optB88-vdW": 0.0, "RPBE": 0.0}, {"member": "Sc(N(CH3)2)3", "note": "Any metal from the precursor by itself grows at this compound face's rates, though it would soon cover the face, so such growth may be false. The precursor's carbon has no sink in the model's main runs, so any that stays shuts the face, and limits the growth by assumption. A lack of deposition by the precursor alone, or a window's upper end, is therefore no sign that it's stable. In the other limit, if its carbon can also become graphite with no barrier, which may be too easy, the precursor alone first goes on depositing at 425 °C in rev-vdW-DF2. Only bare C atoms and chains become graphite, so any other fragments can jam the face, and delay that by over 100 K. Near or below the simulated amounts of N*, DFT's layers rebuild the face or react, so their saturation is unsure, and a real face may go on reacting.", "rev-vdW-DF2": 0.0, "r²SCAN+rVV10": 0.0, "optB88-vdW": 0.0, "RPBE": 0.0}, {"member": "Sc(acac)3", "note": "As the precursor lands, a ligand already lets go of much of its hold on the metal, so its binding includes that, and its first barriers aren't those of the whole molecule. Whether a search finds such a form is partly chance, and can make similar precursors' binding differ by over 2 eV. The precursor's carbon has no sink in the model's main runs, so any that stays shuts the face, and limits the growth by assumption. A lack of deposition by the precursor alone, or a window's upper end, is therefore no sign that it's stable. In the other limit, if its carbon can also become graphite with no barrier, which may be too easy, the precursor alone still stops up to 650 °C in rev-vdW-DF2. Other residues, or fragments that don't reach bare C, can still shut the face, so that is no sign of stability either. Near or below the simulated amounts of O*, DFT's layers rebuild the face or react, so their saturation is unsure, and a real face may go on reacting.", "rev-vdW-DF2": 0.0, "r²SCAN+rVV10": 0.0, "optB88-vdW": 0.0, "RPBE": 0.0}, {"member": "ScBr3", "note": "With shared crowding, 0 K. At 400 °C rev-vdW-DF2 favours solid Sc5Cl8 after SiHCl3, by 0.17 eV an atom. The model keeps such atoms on top, for another dose to remove, so a real film may be less pure, or that solid. Its outcome depends on steps whose tops weren't found. In rev-vdW-DF2 ScBr3's dose is over 10,000 times its vapour pressure at 50 to 325 °C, so it would probably just condense there. The model doesn't let it, so any growth there may be false. At 375 to 400 °C in optB88-vdW the cycles don't settle, but swing, and their mean is given. Such swings need the model's uniform layer, and may not be real. Near or below the simulated amounts of Cl*, DFT's layers rebuild the face or react, so their saturation is unsure, and a real face may go on reacting.", "optB88-vdW": 0.0}, {"member": "ScCl3", "note": "In rev-vdW-DF2 ScCl3's dose is over 10,000 times its vapour pressure at 50 to 350 °C, so it would probably just condense there. The model doesn't let it, so any growth there may be false. Near or below the simulated amounts of Cl*, DFT's layers rebuild the face or react, so their saturation is unsure, and a real face may go on reacting.", "rev-vdW-DF2": 0.0, "r²SCAN+rVV10": 0.0, "optB88-vdW": 0.0, "RPBE": 0.0}, {"member": "ScCp2Cl", "note": "The precursor's carbon has no sink in the model's main runs, so any that stays shuts the face, and limits the growth by assumption. A lack of deposition by the precursor alone, or a window's upper end, is therefore no sign that it's stable. In the other limit, if its carbon can also become graphite with no barrier, which may be too easy, the precursor alone first goes on depositing at 400 °C in rev-vdW-DF2. Only bare C atoms and chains become graphite, so any other fragments can jam the face, and delay that by over 100 K. Near or below the simulated amounts of Cl*, DFT's layers rebuild the face or react, so their saturation is unsure, and a real face may go on reacting.", "rev-vdW-DF2": 0.0, "r²SCAN+rVV10": 0.0, "optB88-vdW": 0.0, "RPBE": 0.0}, {"member": "ScCp3", "note": "As the precursor lands, a ligand already lets go of much of its hold on the metal, so its binding includes that, and its first barriers aren't those of the whole molecule. Whether a search finds such a form is partly chance, and can make similar precursors' binding differ by over 2 eV. The precursor's carbon has no sink in the model's main runs, so any that stays shuts the face, and limits the growth by assumption. A lack of deposition by the precursor alone, or a window's upper end, is therefore no sign that it's stable. In the other limit, if its carbon can also become graphite with no barrier, which may be too easy, the precursor alone first goes on depositing at 425 °C in rev-vdW-DF2. Only bare C atoms and chains become graphite, so any other fragments can jam the face, and delay that by over 100 K. ", "rev-vdW-DF2": 0.0, "r²SCAN+rVV10": 0.0, "optB88-vdW": 0.0, "RPBE": 0.0}, {"member": "ScI3", "note": "With shared crowding, 0 K. In rev-vdW-DF2 ScI3's dose is over 10,000 times its vapour pressure at 50 to 325 °C, so it would probably just condense there. The model doesn't let it, so any growth there may be false.", "r²SCAN+rVV10": 0.0}]}]}